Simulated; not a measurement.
{"property": "how strain changes a point defect's energies", "host": "4H-SiC", "formula": "SiC", "defect": "Mo on a site of Si", "symbol": "Mo_Si", "method": "Plane-wave PAW DFT, in a supercell of 400 sites with one k-point at Γ, Gaussian smearing of 0.01 eV and no symmetry, at 0 K and without vibrations, dispersion or spin–orbit coupling. Each charge starts from its own lowest site, structure and spin, which a search of many sites, rebonded shapes and random moves had found in r²SCAN and HSE06, without strain. HSE06 relaxed the atoms to 0.005 eV/Å without strain, and to 0.01 at each strain of the series. DD-r²SCAN and r²SCAN each moved the atoms again, without strain. Each method has its own lattice and elastic constants, and its cutoff's middle is 390 eV in HSE06, 450 eV in DD-r²SCAN and 450 eV in r²SCAN. DD-r²SCAN is a dielectric-dependent global hybrid on r²SCAN, whose 15.1% of exact exchange is the inverse of r²SCAN's optical permittivity. G₀W₀ gives only the slope of the host's gap, on r²SCAN's orbitals and lattice and among 6×6×2 k-points. Each relaxed cell was searched for lower electronic states, with an open shell's net spin held. A strained one starts from the unstrained structure and magnetic order, so another form may come lower under strain. Dipoles come from the stress less the perfect supercell's, averaged over the defect's own symmetry. Charged formation energies have Kumagai and Oba's correction, with r²SCAN's static permittivity and its slope in the strain. Their dipoles take the band edge's own slope, in place of the program's estimated offset.", "known_error": "Against measurements, and as a share of their mean size, HSE06 missed the volumes of 12 dopants in Si, Ge, GaAs and diamond by 20% on average, the pressure shifts of 16 levels in Si, Ge, GaAs and InP by 19%, and the traceless dipoles of 6 defects in Si and diamond by 26%, with every clear sign right. Most of those levels' shifts are largely the band's own. No other host was checked, and so no oxide or nitride.", "definitions": "Strain and stress are positive in tension. The conventional cell's a lies along x and its b in the plane of x and y, and tensors are listed as xx, yy, zz, yz, xz and xy. The elastic dipole is minus the formation energy's slope in the strain, with the atoms' chemical potentials fixed. The relaxation volume is that energy's slope in the pressure, where 1 Å³ is 6.24 meV/GPa. It's the crystal's change of volume at a fixed number of sites. An atom's listed neighbours are only its nearest, and may leave out bonds that are over about a tenth longer. A charged defect's values depend on where its electrons go, and have the Fermi level tied to the valence band's top unless they name the conduction band. Where a strain splits either edge, dipoles and slopes take its mean, while the series takes the highest valence state and the lowest conduction one. Under biaxial strain the crystal is a film on the named plane with a free face, and under uniaxial stress a bar along the named direction with free sides, both by linear elasticity. Slopes are for the printed orientation under each equivalent plane or direction. The series takes at each sign the one that lowers the energy most, as if the defect could turn. Each charge is oriented and turned by itself, so the difference of two charges' printed slopes needn't be a level's. The values hold only for the printed form and its copies under the host's symmetry. Any form on an unlike site or along an unlike bond (basal instead of along c, or the reverse) wasn't strained, though it can lie close in energy and have slopes of the other sign.", "notes": ["By the search it can also take the charge -1, at which it wasn't strained."], "host_crystal": {"space_group": "P6_3mc", "a_b_c_Å": {"HSE06": [3.073, 3.073, 10.056], "DD-r²SCAN": [3.069, 3.069, 10.048], "r²SCAN": [3.078, 3.078, 10.077]}, "volume_per_atom_Å3": {"HSE06": 10.28, "DD-r²SCAN": 10.25, "r²SCAN": 10.33}, "bulk_modulus_GPa": {"HSE06": 233, "DD-r²SCAN": 235, "r²SCAN": 227}, "elastic_constants_in_HSE06_GPa": {"C11": 528, "C12": 115, "C13": 58, "C33": 577, "C44": 171, "C66": 207}, "band_gap_eV": {"HSE06": 3.15, "DD-r²SCAN": 3.51, "r²SCAN": 2.61}, "gap_under_pressure_meV_per_GPa": {"HSE06": 2.4, "DD-r²SCAN": 3.0, "r²SCAN": 2.2, "G₀W₀": 4.4}, "dipole_to_add_per_unit_charge_for_the_conduction_band_in_HSE06_eV": [-2.6, -2.6, 6.7, 0.0, 0.0, 0.0]}, "states": [{"charge": 2, "net_spin_μB": 0, "structure_in_HSE06": {"point_group_within_0.1_Å": "3m", "in_words": "One Mo has 4 C at 1.93 to 1.94 Å, and lies on a site of Si, which in the perfect crystal has 4 neighbours at a mean 1.89 Å.", "nearest_atoms_Å": ["Mo 0.00 0.00 0.00", "C 0.00 0.00 1.93", "C -1.59 0.92 -0.64", "C 0.00 -1.84 -0.64", "C 1.59 0.92 -0.64"]}, "Bader_charges_and_volumes_in_HSE06": "Mo +1.77 e and 11.7 Å³; the perfect host's C -2.87 e and 16.3 Å³; the perfect host's Si +2.87 e and 4.3 Å³", "elastic_dipole_eV": {"HSE06": [10.7, 10.7, 0.3, 0.0, 0.0, 0.0], "DD-r²SCAN": [11.1, 11.1, 0.6, 0.0, 0.0, 0.0], "r²SCAN": [11.4, 11.4, 0.8, 0.0, 0.0, 0.0]}, "relaxation_volume_Å3": {"HSE06": 5.0, "DD-r²SCAN": 5.2, "r²SCAN": 5.5}, "relaxation_volume_with_the_Fermi_level_at_the_conduction_band_Å3": {"HSE06": 5.7, "DD-r²SCAN": 6.1, "r²SCAN": 6.2}, "slopes_of_the_formation_energy": {"meV_per_%_of_biaxial_strain": {"(0 0 1)": {"HSE06": -214, "DD-r²SCAN": -221, "r²SCAN": -226}}, "meV_per_%_of_strain_under_uniaxial_stress": {"[1 0 0], [1 1 0], [0 1 0]": {"HSE06": -85, "DD-r²SCAN": -88, "r²SCAN": -90}}}}, {"charge": 1, "net_spin_μB": 1, "structure_in_HSE06": {"point_group_within_0.04_Å": "m", "in_words": "One Mo has 4 C at 1.97 to 2.01 Å, and lies on a site of Si, which in the perfect crystal has 4 neighbours at a mean 1.88 Å. The largest moments, in μB, are 0.75 on Mo.", "nearest_atoms_Å": ["Mo 0.00 0.00 0.00", "C -1.64 0.95 -0.55", "C 0.03 -1.90 -0.59", "C 1.66 0.92 -0.59", "C -0.01 0.01 2.01"]}, "Bader_charges_and_volumes_in_HSE06": "Mo +1.66 e and 12.0 Å³", "elastic_dipole_eV": {"HSE06": [12.0, 10.8, 2.4, 0.7, -1.2, -1.0], "DD-r²SCAN": [12.4, 11.2, 2.7, 0.7, -1.1, -1.0], "r²SCAN": [12.3, 11.2, 2.7, 0.6, -1.1, -0.9]}, "relaxation_volume_Å3": {"HSE06": 5.8, "DD-r²SCAN": 6.0, "r²SCAN": 6.1}, "relaxation_volume_with_the_Fermi_level_at_the_conduction_band_Å3": {"HSE06": 6.1, "DD-r²SCAN": 6.4, "r²SCAN": 6.5}, "slopes_of_the_formation_energy": {"meV_per_%_of_biaxial_strain": {"(0 0 1)": {"HSE06": -223, "DD-r²SCAN": -231, "r²SCAN": -230}}, "meV_per_%_of_strain_under_uniaxial_stress": {"[1 0 0], [0 1 0]": {"HSE06": -95, "DD-r²SCAN": -99, "r²SCAN": -98}, "[1 1 0]": {"HSE06": -74, "DD-r²SCAN": -78, "r²SCAN": -79}}}}, {"charge": 0, "net_spin_μB": 2, "structure_in_HSE06": {"point_group_within_0.04_Å": "3m", "in_words": "One Mo has 4 C at 2.02 to 2.07 Å, and lies on a site of Si, which in the perfect crystal has 4 neighbours at a mean 1.88 Å. The largest moments, in μB, are 1.49 on Mo.", "nearest_atoms_Å": ["Mo 0.00 0.00 0.00", "C 0.00 -1.94 -0.57", "C -1.68 0.97 -0.57", "C 1.68 0.97 -0.57", "C 0.00 0.00 2.07"]}, "Bader_charges_and_volumes_in_HSE06": "Mo +1.49 e and 12.7 Å³", "elastic_dipole_eV": {"HSE06": [12.2, 12.2, 7.5, 0.0, 0.0, 0.0], "DD-r²SCAN": [12.6, 12.6, 8.1, 0.0, 0.0, 0.0], "r²SCAN": [12.2, 12.2, 7.8, 0.0, 0.0, 0.0]}, "relaxation_volume_Å3": {"HSE06": 7.3, "DD-r²SCAN": 7.6, "r²SCAN": 7.6}, "slopes_of_the_formation_energy": {"meV_per_%_of_biaxial_strain": {"(0 0 1)": {"HSE06": -230, "DD-r²SCAN": -238, "r²SCAN": -230}}, "meV_per_%_of_strain_under_uniaxial_stress": {"[1 0 0], [1 1 0], [0 1 0]": {"HSE06": -91, "DD-r²SCAN": -95, "r²SCAN": -92}}}}], "levels": [{"transition": "(+2/+1)", "notes": ["These charges' lowest forms are different centres, on unlike sites. So this level and its shifts hold only if the defect can move from one to the other."], "above_the_valence_band_eV": {"HSE06": 0.53, "DD-r²SCAN": 0.61, "r²SCAN": 0.27}, "growth_of_its_distance_from_the_valence_band_meV_per_GPa": {"HSE06": 5, "DD-r²SCAN": 5, "r²SCAN": 4}, "growth_of_its_distance_from_the_conduction_band_meV_per_GPa": {"HSE06": -3, "DD-r²SCAN": -2, "r²SCAN": -2}}, {"transition": "(+1/0)", "above_the_valence_band_eV": {"HSE06": 1.19, "DD-r²SCAN": 1.25, "r²SCAN": 0.86}, "growth_of_its_distance_from_the_valence_band_meV_per_GPa": {"HSE06": 10, "DD-r²SCAN": 10, "r²SCAN": 9}, "growth_of_its_distance_from_the_conduction_band_meV_per_GPa": {"HSE06": -7, "DD-r²SCAN": -7, "r²SCAN": -7}}], "agreement_of_the_methods": "Each of the defect's volumes and slopes has 3 methods. Of the 15 that aren't close to zero, they agree on every sign, and their range is a median 6% of the largest size. They agree on the order of the charges' volumes.", "series_in_HSE06": {"hydrostatic_pressure": {"volume_change_%": [-1.5, 0.0, 1.5], "pressure_GPa": [3.6, 0.0, -3.38], "band_gap_eV": [3.154, 3.146, 3.137], "charge_+2": {"change_in_formation_energy_meV": [111, 0, -107], "the_same_at_the_conduction_band_meV": [127, 0, -125], "mean_distance_from_Mo_to_its_4_nearest_C_Å": [1.933, 1.939, 1.946]}, "charge_+1": {"change_in_formation_energy_meV": [128, 0, -124], "the_same_at_the_conduction_band_meV": [136, 0, -132], "mean_distance_from_Mo_to_its_4_nearest_C_Å": [1.98, 1.987, 1.994]}, "charge_0": {"change_in_formation_energy_meV": [162, 0, -157], "mean_distance_from_Mo_to_its_4_nearest_C_Å": [2.026, 2.034, 2.042]}, "(+2/+1)_between_different_centres_above_the_valence_band_eV": [0.544, 0.527, 0.51], "(+1/0)_above_the_valence_band_eV": [1.222, 1.188, 1.154]}, "biaxial_strain_on_(0 0 1)": {"strain_%": [-2.0, -1.0, 0.0, 1.0, 2.0], "stress_GPa": [-13.71, -6.58, 0.0, 6.06, 11.62], "volume_change_per_unit_strain": 1.8, "band_gap_eV": [2.986, 3.073, 3.146, 3.145, 3.042], "rise_of_the_valence_top_beyond_its_mean_slope_meV": [14, 3, 0, 62, 158], "charge_+2": {"change_in_formation_energy_meV": [445, 220, 0, -95, -126], "the_same_at_the_conduction_band_meV": [125, 74, 0, -97, -334], "mean_distance_from_Mo_to_its_4_nearest_C_Å": [1.923, 1.931, 1.939, 1.948, 1.956]}, "charge_+1": {"change_in_formation_energy_meV": [450, 225, 0, -163, -293], "the_same_at_the_conduction_band_meV": [290, 152, 0, -164, -397], "mean_distance_from_Mo_to_its_4_nearest_C_Å": [1.968, 1.977, 1.987, 1.997, 2.007]}, "charge_0": {"change_in_formation_energy_meV": [454, 229, 0, -229, -457], "mean_distance_from_Mo_to_its_4_nearest_C_Å": [2.012, 2.023, 2.034, 2.045, 2.056]}, "(+2/+1)_between_different_centres_above_the_valence_band_eV": [0.532, 0.532, 0.527, 0.458, 0.359], "(+1/0)_above_the_valence_band_eV": [1.191, 1.192, 1.188, 1.121, 1.024]}, "uniaxial_stress_along_[1 0 0]_unless_another_is_named": {"strain_%": [-1.0, 0.0, 1.0], "stress_GPa": [-5.12, 0.0, 4.87], "volume_change_per_unit_strain": 0.71, "band_gap_eV": [3.04, 3.146, 3.068], "rise_of_the_valence_top_beyond_its_mean_slope_meV": [55, 0, 50], "charge_+2": {"change_in_formation_energy_meV": [190, 0, 9], "the_same_at_the_conduction_band_meV": [-22, 0, -147], "mean_distance_from_Mo_to_its_4_nearest_C_Å": [1.936, 1.939, 1.943]}, "charge_+1": {"direction": ["[1 1 0]", null, "[1 0 0]"], "change_in_formation_energy_meV": [124, 0, -51], "the_same_at_the_conduction_band_meV": [18, 0, -129], "mean_distance_from_Mo_to_its_4_nearest_C_Å": [1.983, 1.987, 1.991]}, "charge_0": {"change_in_formation_energy_meV": [88, 0, -93], "mean_distance_from_Mo_to_its_4_nearest_C_Å": [2.029, 2.034, 2.038]}, "(+2/+1)_between_different_centres_above_the_valence_band_eV": [0.46, 0.527, 0.467], "(+1/0)_above_the_valence_band_eV": [1.151, 1.188, 1.145]}}, "run_times": ["HSE06 relaxation and search for lower states of the perfect supercell, in the DFT code (400 atoms): 36 s on one H200.", "HSE06 relaxation and search for lower states, in the DFT code, 3 runs (400 atoms): 38 to 82 s each on one H200.", "HSE06 relaxations and searches for lower states under strain of the perfect supercell, in the DFT code, 3 runs (400 atoms): 63 to 113 s each on one H200.", "HSE06 relaxations and searches for lower states under strain, in the DFT code, 3 runs (400 atoms): 192 to 444 s each on one H200.", "HSE06 relaxations and searches for lower states under strain of the perfect supercell, in the DFT code (400 atoms): 61 s on one H100.", "DD-r²SCAN relaxation and search for lower states of the perfect supercell, in the DFT code (400 atoms): 45 s on one H100.", "DD-r²SCAN relaxation and search for lower states, in the DFT code, 3 runs (400 atoms): 52 to 92 s each on one H200.", "r²SCAN relaxation and search for lower states of the perfect supercell, in the DFT code (400 atoms): 122 s on 16 vCPUs (AMD EPYC).", "r²SCAN relaxation and search for lower states, in the DFT code, 3 runs (400 atoms): 327 to 458 s each on 16 vCPUs (AMD EPYC, Intel Xeon)."]}